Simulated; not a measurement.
{"material": "P2₁3 PtAl(110) on Pm-3m Ca₃PN(110)", "family": "metals on semiconductors and insulators", "design": {"substrate": "Ca3PN", "film": "PtAl", "fit": 1}, "method": "One abrupt interface between two stoichiometric slabs in vacuum, at 0 K, with the film strained to the substrate. Indices are on the axes of each space group's standard setting. Each crystal was relaxed beforehand in r²SCAN+rVV10 in VASP. The learned potential PET-MAD ranked its faces and endings, and with D3 chose the arrangement, and but for magnetic metals and some other magnets set the film's thinning and inner displacements and each slab's far face, which DFT holds as they are. r²SCAN+rVV10 in our DFT code (PAW, 480 eV, dipole correction) relaxed up to 6 Å on each side of the interface, and the same atoms of each slab alone, for up to three pairs of endings. The values are those of the pair with the highest work of separation less the cost of its two cuts, which is the potential's less what the bare slabs gain in DFT. Band edges are those of the unstrained bulk crystals in HSE06, plus any spin–orbit shift from r²SCAN in VASP, lined up by the atoms' potentials in each slab's middle, and followed to the interface along any field there.", "check_against_measurements": {"summary": "The barriers were compared with published measurements on 249 pairs, whatever face was measured and with a pair's two barriers related by its measured gap, and were 0.45 eV off for electrons and 0.53 for holes (root mean square), with the largest misses on wide gaps. Their differences between two substrates under one metal beat predicting none, though for electrons only narrowly without the gaps of over 5 eV, but those between two metals on one substrate didn't: they were 0.44 eV off against 0.38, though 70% of those measured at 0.2 eV or more had the right sign. The works were compared with those of 62 pairs, mostly from liquid drops on ceramics or glass and then raised by 28% (the median by which the solid metals' calculated surface energies exceed their liquids' measured surface tensions), and were 0.76 J/m² too high on average, most of all on nitrides, SiC and diamond, and their differences were worse than predicting none (1.04 against 0.54 J/m²). The dipole is unchecked. Where two metals' barriers were calculated to differ by 0.65 eV or more, the measured difference was typically a third of that, so a ranking of metals is the calculation's, and may not hold in real contacts. The 25 electron barriers that were calculated at 0.6 eV or less, with 1.5 eV or more for holes, were 0.5 eV too low on average. About a fifth of the library was added after this comparison: most of its magnets, ordered alloys and semimetals, every crystal of over 24 atoms, and those with Pr, Nd or a noble gas. Eleven electron barriers with those metals, seven of them Cr's, were then 0.77 eV off, or 0.43 without Cr on BN, which was 2.2 eV too low. Three more were stopped unfinished.", "properties": {"electron barrier": {"bar": "missed, with an error in a change of substrate of 0.63 eV, against a bar of 0.40 and 1.31 for predicting no change", "least_change_taken_as_resolved": "0.65 eV"}, "hole barrier": {"bar": "missed, with an error in a change of substrate of 0.80 eV, against a bar of 0.40 and 1.71 for predicting no change", "least_change_taken_as_resolved": "0.8 eV"}}, "failed": {"a barrier's change between two metals on one substrate": "an error of 0.44 eV, against a bar of 0.40 and 0.38 for predicting no change", "work of separation": "an error in a change of 1.04 J/m², against a bar of 0.45 and 0.54 for predicting no change"}}, "known_limit": "Against measurements of liquid metals on crystals with a gap, this method's works of separation did worse than predicting no change. They are those of ideal, clean faces, and can be many times the measured ones, above all on diamond, SiC and nitrides.", "warnings": ["Nothing tests how far the two crystals would react in time, or whether this interface could be grown. Other faces, endings or oxygen contents can give very different values."], "caution": "Some of these results are doubtful; see the notes after them.", "substrate": {"formula": "Ca3PN", "space_group": "Pm-3m", "lattice_lengths_A": [4.697, 4.697, 4.697], "face": "(110)", "cells_in_the_ending": 1, "outer_planes_before_relaxing": "Ca, CaPN at 1.7 Å (the cut goes through a plane of Ca₂, and leaves it partly filled, with Ca)", "on_the_relaxed_bare_face": "each element's outermost atom lies at a depth of 0.0 Å for Ca, 1.0 Å for N and 1.3 Å for P", "hse06_gap_eV": 1.62, "r2scan_rvv10_gap_without_spin_orbit_coupling_eV": 1.11, "spin_orbit_coupling_included": false, "bare_ionisation_energy_eV": 2.2, "bare_electron_affinity_eV": 0.58}, "film": {"formula": "PtAl", "space_group": "P2_13", "lattice_lengths_A": [4.869, 4.869, 4.869], "face": "(110)", "cells_in_the_ending": 1, "outer_planes_before_relaxing": "PtAl, Pt at 0.7 Å, Pt at 1.1 Å, PtAl at 1.7 Å", "on_the_relaxed_bare_face": "each element's outermost atom lies at a depth of 0.0 Å for Al and 0.3 Å for Pt", "note": "The lattice lengths are the unstrained crystal's, and the bare levels the strained film's.", "bare_work_function_eV": 4.71}, "fit": "1 cell of PtAl(110) on 1 of Ca₃PN(110), with [001] along [001], in 31.2 Å² and 67 atoms; the film is strained by −3.5% and −3.5% in the plane and +3.9% along its normal", "values": {"electron_barrier_eV": 1.06, "hole_barrier_eV": 0.56, "work_of_separation_J_per_m2": 2.74, "shortest_distance_across_A": 1.9, "interface_dipole_eV": 3.07}, "standard_errors": {}, "definitions": {"electron_barrier_eV": "The substrate's conduction edge less the Fermi level.", "hole_barrier_eV": "The Fermi level less the substrate's valence edge.", "work_of_separation_J_per_m2": "The energy to part the interface into two relaxed slabs, with the film still strained.", "shortest_distance_across_A": "The shortest distance between an atom of the substrate and one of the film.", "interface_dipole_eV": "How far joining raises the film's levels against the substrate's, from where a common vacuum level puts them."}, "search": ["the learned potential PET-MAD, with D3's dispersion, relaxed 48 placings of 3 pairs of endings, and has a work of separation of 2.91 J/m² for this one", "Ca₃PN ends, before relaxing and in one cell of its face, in Ca, CaPN at 1.7 Å (the cut goes through a plane of Ca₂, and leaves it partly filled, with Ca)", "PtAl ends, before relaxing and in one cell of its face, in PtAl, Pt at 0.7 Å, Pt at 1.1 Å, PtAl at 1.7 Å", "PtAl is chiral, and the search may have laid it in either hand"], "other_endings": ["in the same DFT with PtAl ending in Al, PtAl at 0.6 Å, Pt at 1.3 Å, Pt at 1.7 Å, which ranks 0.13 J/m² behind: electron barrier 0.65 eV, hole barrier 0.97 eV, dipole +3.43 eV and work of separation 2.35 J/m², with a bare work function of 4.65 eV for PtAl and Al–N nearest across (its joined cell's furthest atom, of Al, moved 1.42 Å; less sure, for a field in a slab, states deep in a bare slab's gap and a rearranged joined cell)", "in the same DFT with PtAl ending in Pt, PtAl at 0.7 Å, Al at 1.3 Å, Al at 1.7 Å, which ranks 0.70 J/m² behind: electron barrier 1.56 eV, hole barrier 0.06 eV, dipole +2.78 eV and work of separation 1.92 J/m², with a bare work function of 4.92 eV for PtAl and Pt–P nearest across (its joined cell's furthest atom, of Ca, moved 0.60 Å; less sure, for charge in r²SCAN's own bands and states deep in a bare slab's gap)"], "bonding": "shortest distance across 1.90 Å (Al–N, the film's atom first); contacts within 1.17 times their covalent radii and 0.7 Å of both atoms' shortest: Al–N 3.2 per nm² at 1.90 Å, Pt–P 3.2 per nm² at 2.52 Å, Pt–Ca 16.0 per nm² at 2.72–3.26 Å, Al–Ca 3.2 per nm² at 3.28 Å", "structure": {"cell_A": [[4.697, 0.0, 0.0], [0.0, 6.643, 0.0], [0.0, 0.0, 50.4]], "symbols": "Ca Ca P N Ca Ca Ca P N Ca Ca Ca P N Ca Ca Ca P N Ca Ca Ca P N Ca Ca Ca P N Ca Ca Ca P N Ca Al Al Pt Al Pt Pt Pt Al Al Al Pt Al Pt Pt Pt Al Al Al Pt Al Pt Pt Pt Al Al Al Pt Al Pt Pt Pt Al", "substrate_atoms": 35, "positions_from_the_learned_potential_A": [[2.34, 5.43, 6.89], [4.69, 3.08, 7.93], [4.69, 6.52, 8.24], [2.34, 3.47, 7.96], [2.35, 1.42, 9.42], [2.35, 4.7, 9.92], [4.7, 0.04, 11.32], [4.69, 3.27, 11.38], [2.35, 6.62, 11.31], [2.35, 4.98, 12.97], [2.35, 1.66, 12.97], [0.0, 3.32, 14.63], [0.0, 0.0, 14.63], [2.35, 3.32, 14.63], [2.35, 1.66, 16.29], [2.35, 4.98, 16.29], [0.0, 0.0, 17.95], [0.0, 3.32, 17.95], [2.35, 0.0, 17.95], [2.35, 4.98, 19.61], [2.35, 1.66, 19.61], [0.0, 3.32, 21.27], [0.0, 0.0, 21.27], [2.35, 3.32, 21.27], [2.35, 1.66, 22.93], [2.35, 4.98, 22.93], [4.69, 0.05, 24.59], [4.65, 3.31, 24.54], [2.35, 6.61, 24.58], [2.24, 4.75, 26.03], [2.37, 1.48, 26.41], [4.63, 3.17, 27.92], [0.17, 0.01, 27.55], [2.29, 3.38, 27.99], [2.67, 5.73, 29.0], [2.38, 6.47, 43.51], [0.31, 4.84, 43.2], [2.69, 4.21, 42.65], [4.1, 2.18, 42.62], [1.7, 1.62, 42.07], [4.12, 6.57, 41.51], [0.35, 3.88, 40.81], [1.79, 5.97, 40.76], [2.68, 3.21, 40.12], [0.36, 1.58, 39.74], [2.7, 0.93, 39.0], [4.15, 5.51, 39.05], [1.79, 4.9, 38.34], [4.15, 3.21, 37.92], [0.34, 0.54, 37.27], [1.82, 2.58, 37.22], [2.69, 6.53, 36.56], [0.35, 4.89, 36.15], [2.7, 4.23, 35.45], [4.15, 2.16, 35.5], [1.79, 1.55, 34.78], [4.15, 6.52, 34.33], [0.35, 3.81, 33.78], [1.83, 5.91, 33.65], [2.72, 3.14, 32.98], [0.4, 1.49, 32.52], [2.73, 0.9, 31.64], [4.14, 5.52, 31.89], [1.74, 4.84, 31.37], [4.26, 3.21, 30.92], [0.45, 0.75, 29.91], [2.11, 2.71, 29.75]], "relaxed_positions_A": [[2.34, 5.43, 6.89], [4.69, 3.08, 7.93], [4.69, 6.52, 8.24], [2.34, 3.47, 7.96], [2.35, 1.42, 9.42], [2.35, 4.7, 9.92], [4.7, 0.04, 11.32], [4.69, 3.27, 11.38], [2.35, 6.62, 11.31], [2.35, 4.98, 12.97], [2.35, 1.66, 12.97], [0.0, 3.32, 14.63], [0.0, 0.0, 14.63], [2.35, 3.32, 14.63], [2.35, 1.66, 16.29], [2.35, 4.98, 16.29], [0.0, 0.0, 17.95], [0.0, 3.32, 17.95], [2.35, 0.0, 17.95], [2.35, 4.98, 19.61], [2.35, 1.66, 19.61], [0.0, 3.32, 21.27], [0.0, 0.0, 21.27], [2.35, 3.32, 21.27], [2.35, 1.66, 22.93], [2.35, 4.98, 22.93], [4.69, 0.05, 24.59], [4.66, 3.31, 24.56], [2.35, 6.61, 24.59], [2.25, 4.76, 26.06], [2.35, 1.49, 26.39], [4.63, 3.18, 27.95], [0.15, 0.03, 27.59], [2.28, 3.37, 28.02], [2.63, 5.73, 29.02], [2.42, 6.47, 43.58], [0.34, 4.84, 43.27], [2.72, 4.21, 42.72], [4.13, 2.18, 42.69], [1.73, 1.62, 42.14], [4.15, 6.57, 41.58], [0.38, 3.88, 40.88], [1.82, 5.97, 40.83], [2.72, 3.21, 40.19], [0.4, 1.58, 39.81], [2.73, 0.93, 39.07], [4.19, 5.51, 39.12], [1.83, 4.9, 38.41], [4.18, 3.21, 37.99], [0.37, 0.54, 37.34], [1.85, 2.58, 37.29], [2.73, 6.53, 36.63], [0.38, 4.89, 36.22], [2.73, 4.23, 35.52], [4.19, 2.15, 35.56], [1.83, 1.54, 34.85], [4.18, 6.51, 34.37], [0.37, 3.82, 33.84], [1.86, 5.91, 33.69], [2.74, 3.15, 33.05], [0.39, 1.51, 32.56], [2.71, 0.91, 31.72], [4.17, 5.53, 31.92], [1.76, 4.8, 31.43], [4.25, 3.22, 30.95], [0.44, 0.72, 29.99], [2.11, 2.7, 29.79]], "largest_force_eV_per_A": 0.033}, "notes_on_the_results": {"warnings": ["Alone, the slab of Ca₃PN has states deep in its gap, as a face that isn't fully reconstructed does. Its bare levels, the dipole and the work may therefore be far from a real surface's, and so may the line-up where the crystals hardly bond."]}, "run_times": ["structure search with the learned potential PET-MAD and D3 (67 atoms): 190 s on 16 vCPUs (AMD EPYC).", "r²SCAN+rVV10 potentials and edges of a bulk crystal in our DFT code (5 atoms): 4 s on 16 vCPUs (AMD EPYC).", "HSE06 band edges of a bulk crystal in our DFT code (5 atoms): 7 s on 16 vCPUs (AMD EPYC).", "r²SCAN+rVV10 relaxation of a slab in our DFT code, 7 runs (32 to 67 atoms): 73 to 569 s each on 16 vCPUs (Intel Xeon).", "r²SCAN+rVV10 single point of a slab in our DFT code, 7 runs (32 to 67 atoms): 40 to 366 s each on 16 vCPUs (AMD EPYC, Intel Xeon)."]}